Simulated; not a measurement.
{"material": "Fd-3m Ti₂C(111) on P-3m1 Ba₅Nb₄O₁₅(0001)", "family": "metals on semiconductors and insulators", "design": {"substrate": "Ba5Nb4O15", "film": "Ti2C", "fit": 1}, "method": "One abrupt interface between two stoichiometric slabs in vacuum, at 0 K, with the film strained to the substrate. Indices are on the axes of each space group's standard setting. Each crystal was relaxed beforehand in r²SCAN+rVV10 in VASP. The learned potential PET-MAD ranked its faces and endings, and with D3 chose the arrangement, and but for magnetic metals and some other magnets set the film's thinning and inner displacements and each slab's far face, which DFT holds as they are. r²SCAN+rVV10 in our DFT code (PAW, 480 eV, dipole correction) relaxed up to 6 Å on each side of the interface, and the same atoms of each slab alone, for up to three pairs of endings. The values are those of the pair with the highest work of separation less the cost of its two cuts, which is the potential's less what the bare slabs gain in DFT. Band edges are those of the unstrained bulk crystals in HSE06, plus any spin–orbit shift from r²SCAN in VASP, lined up by the atoms' potentials in each slab's middle, and followed to the interface along any field there.", "check_against_measurements": {"summary": "The barriers were compared with published measurements on 249 pairs, whatever face was measured and with a pair's two barriers related by its measured gap, and were 0.45 eV off for electrons and 0.53 for holes (root mean square), with the largest misses on wide gaps. Their differences between two substrates under one metal beat predicting none, though for electrons only narrowly without the gaps of over 5 eV, but those between two metals on one substrate didn't: they were 0.44 eV off against 0.38, though 70% of those measured at 0.2 eV or more had the right sign. The works were compared with those of 62 pairs, mostly from liquid drops on ceramics or glass and then raised by 28% (the median by which the solid metals' calculated surface energies exceed their liquids' measured surface tensions), and were 0.76 J/m² too high on average, most of all on nitrides, SiC and diamond, and their differences were worse than predicting none (1.04 against 0.54 J/m²). The dipole is unchecked. Where two metals' barriers were calculated to differ by 0.65 eV or more, the measured difference was typically a third of that, so a ranking of metals is the calculation's, and may not hold in real contacts. The 25 electron barriers that were calculated at 0.6 eV or less, with 1.5 eV or more for holes, were 0.5 eV too low on average. About a fifth of the library was added after this comparison: most of its magnets, ordered alloys and semimetals, every crystal of over 24 atoms, and those with Pr, Nd or a noble gas. Eleven electron barriers with those metals, seven of them Cr's, were then 0.77 eV off, or 0.43 without Cr on BN, which was 2.2 eV too low. Three more were stopped unfinished.", "properties": {"electron barrier": {"bar": "missed, with an error in a change of substrate of 0.63 eV, against a bar of 0.40 and 1.31 for predicting no change", "least_change_taken_as_resolved": "0.65 eV"}, "hole barrier": {"bar": "missed, with an error in a change of substrate of 0.80 eV, against a bar of 0.40 and 1.71 for predicting no change", "least_change_taken_as_resolved": "0.8 eV"}}, "failed": {"a barrier's change between two metals on one substrate": "an error of 0.44 eV, against a bar of 0.40 and 0.38 for predicting no change", "work of separation": "an error in a change of 1.04 J/m², against a bar of 0.45 and 0.54 for predicting no change"}}, "known_limit": "Against measurements of liquid metals on crystals with a gap, this method's works of separation did worse than predicting no change. They are those of ideal, clean faces, and can be many times the measured ones, above all on diamond, SiC and nitrides.", "warnings": ["Nothing tests how far the two crystals would react in time, or whether this interface could be grown. Other faces, endings or oxygen contents can give very different values."], "substrate": {"formula": "Ba5Nb4O15", "space_group": "P-3m1", "lattice_lengths_A": [5.789, 5.789, 11.753], "face": "(0001)", "cells_in_the_ending": 1, "outer_planes_before_relaxing": "Ba, O₃ at 0.5 Å, Nb at 1.3 Å, BaO₃ at 2.7 Å", "on_the_relaxed_bare_face": "each element's outermost atom lies at a depth of 0.0 Å for Ba, 0.3 Å for O and 1.1 Å for Nb", "hse06_gap_eV": 4.1, "r2scan_rvv10_gap_without_spin_orbit_coupling_eV": 3.18, "spin_orbit_coupling_included": true, "bare_ionisation_energy_eV": 5.95, "bare_electron_affinity_eV": 1.85}, "film": {"formula": "Ti2C", "space_group": "Fd-3m", "lattice_lengths_A": [8.612, 8.612, 8.612], "face": "(111)", "cells_in_the_ending": 1, "outer_planes_before_relaxing": "Ti₄, C₃ at 1.2 Å, Ti₄ at 2.4 Å", "on_the_relaxed_bare_face": "each element's outermost atom lies at a depth of 0.0 Å for Ti and 1.2 Å for C", "note": "The lattice lengths are the unstrained crystal's, and the bare levels the strained film's.", "bare_work_function_eV": 4.73}, "fit": "1 cell of Ti₂C(111) on 1 of Ba₅Nb₄O₁₅(0001), with [01-1] along [11-20], in 29.0 Å² and 84 atoms; the film is strained by −4.9% and −4.9% in the plane and +2.3% along its normal", "values": {"electron_barrier_eV": 0.48, "hole_barrier_eV": 3.62, "work_of_separation_J_per_m2": 2.15, "shortest_distance_across_A": 1.93, "interface_dipole_eV": 2.41}, "standard_errors": {}, "definitions": {"electron_barrier_eV": "The substrate's conduction edge less the Fermi level.", "hole_barrier_eV": "The Fermi level less the substrate's valence edge.", "work_of_separation_J_per_m2": "The energy to part the interface into two relaxed slabs, with the film still strained.", "shortest_distance_across_A": "The shortest distance between an atom of the substrate and one of the film.", "interface_dipole_eV": "How far joining raises the film's levels against the substrate's, from where a common vacuum level puts them."}, "search": ["the learned potential PET-MAD, with D3's dispersion, relaxed 32 placings of 2 pairs of endings, and has a work of separation of 2.55 J/m² for this one", "Ba₅Nb₄O₁₅ ends, before relaxing and in one cell of its face, in Ba, O₃ at 0.5 Å, Nb at 1.3 Å, BaO₃ at 2.7 Å", "Ti₂C ends, before relaxing and in one cell of its face, in Ti₄, C₃ at 1.2 Å, Ti₄ at 2.4 Å"], "other_endings": [], "bonding": "shortest distance across 1.93 Å (Ti–O, the film's atom first); contacts within 1.17 times their covalent radii and 0.7 Å of both atoms' shortest: Ti–O 10.3 per nm² at 1.93–1.97 Å, Ti–Ba 3.4 per nm² at 2.66 Å", "structure": {"cell_A": [[5.789, 0.0, 0.0], [-2.894, 5.013, 0.0], [0.0, 0.0, 50.4]], "symbols": "Ba O O O Nb Ba O O O Nb Ba O O O Nb O O O Ba Nb O O O Ba Ba O O O Nb Ba O O O Nb Ba O O O Nb O O O Ba Nb O O O Ba C Ti Ti Ti Ti C C C Ti Ti Ti Ti C Ti Ti Ti Ti C C C Ti Ti Ti Ti C Ti Ti Ti Ti C C C Ti Ti Ti Ti", "substrate_atoms": 48, "positions_from_the_learned_potential_A": [[0.0, 3.35, 6.67], [2.9, 3.38, 6.93], [1.41, 0.83, 6.93], [4.37, 0.81, 6.93], [-0.0, 0.0, 7.75], [2.89, 1.67, 8.99], [-0.0, 1.72, 9.24], [1.41, 4.15, 9.24], [-1.41, 4.16, 9.24], [0.0, 3.34, 10.29], [0.0, 0.0, 11.52], [4.34, 2.51, 11.52], [1.45, 2.51, 11.52], [2.89, -0.0, 11.52], [2.89, 1.67, 12.76], [2.89, 3.32, 13.78], [1.47, 0.85, 13.78], [4.32, 0.85, 13.78], [-0.0, 3.34, 13.98], [0.0, 0.0, 15.25], [-0.0, 1.65, 16.08], [1.47, 4.19, 16.08], [-1.47, 4.19, 16.08], [2.89, 1.67, 16.56], [-0.0, 3.34, 18.23], [2.89, 3.37, 18.71], [1.43, 0.82, 18.71], [4.36, 0.82, 18.71], [0.0, 0.0, 19.54], [2.89, 1.67, 20.82], [-0.0, 1.7, 21.01], [1.43, 4.17, 21.01], [-1.43, 4.17, 21.01], [-0.0, 3.34, 22.03], [0.0, 0.0, 23.27], [4.34, 2.51, 23.27], [1.45, 2.51, 23.27], [2.89, -0.0, 23.27], [2.9, 1.67, 24.39], [2.9, 3.35, 25.61], [1.44, 0.82, 25.61], [4.35, 0.83, 25.6], [0.0, 3.34, 25.73], [-2.89, 5.01, 26.83], [-0.01, 1.65, 27.95], [1.46, 4.2, 27.95], [-1.55, 4.23, 28.03], [2.89, 1.68, 27.73], [1.18, 2.67, 43.73], [1.18, 1.06, 42.61], [-0.22, 3.47, 42.61], [2.57, 3.47, 42.61], [4.07, 0.99, 42.51], [1.18, 4.34, 41.33], [2.63, 1.83, 41.34], [-0.27, 1.83, 41.34], [1.18, 2.67, 40.14], [4.07, 2.64, 40.09], [5.5, 0.17, 40.09], [2.65, 0.18, 40.09], [4.08, 1.0, 38.82], [1.18, 4.37, 37.55], [2.66, 1.82, 37.55], [-0.29, 1.81, 37.55], [-1.71, 4.34, 37.47], [4.08, 2.67, 36.3], [5.53, 0.16, 36.29], [2.63, 0.16, 36.29], [4.08, 0.99, 35.12], [1.19, 0.96, 35.04], [-0.29, 3.51, 35.04], [2.66, 3.52, 35.04], [-1.72, 4.34, 33.78], [4.18, 2.69, 32.53], [5.59, 0.12, 32.43], [2.66, 0.06, 32.53], [1.28, 2.61, 32.41], [1.26, 0.92, 31.23], [-0.14, 3.43, 31.2], [2.74, 3.47, 31.23], [-1.57, 4.25, 30.02], [1.33, 4.19, 29.87], [2.97, 1.63, 30.41], [-0.06, 1.77, 29.87]], "relaxed_positions_A": [[0.0, 3.35, 6.67], [2.9, 3.38, 6.93], [1.41, 0.83, 6.93], [4.37, 0.81, 6.93], [-0.0, 0.0, 7.75], [2.89, 1.67, 8.99], [-0.0, 1.72, 9.24], [1.41, 4.15, 9.24], [-1.41, 4.16, 9.24], [0.0, 3.34, 10.29], [0.0, 0.0, 11.52], [4.34, 2.51, 11.52], [1.45, 2.51, 11.52], [2.89, 0.0, 11.52], [2.89, 1.67, 12.76], [2.89, 3.32, 13.78], [1.47, 0.85, 13.78], [4.32, 0.85, 13.78], [0.0, 3.34, 13.98], [0.0, 0.0, 15.25], [0.0, 1.65, 16.08], [1.47, 4.19, 16.08], [-1.47, 4.19, 16.08], [2.89, 1.67, 16.56], [0.0, 3.34, 18.23], [2.89, 3.37, 18.71], [1.43, 0.82, 18.71], [4.36, 0.82, 18.71], [0.0, 0.0, 19.54], [2.89, 1.67, 20.82], [0.0, 1.7, 21.01], [1.43, 4.17, 21.01], [-1.43, 4.17, 21.01], [0.0, 3.34, 22.03], [0.0, 0.0, 23.27], [4.34, 2.51, 23.27], [1.45, 2.51, 23.27], [2.89, 0.0, 23.27], [2.9, 1.67, 24.41], [2.91, 3.34, 25.6], [1.45, 0.82, 25.6], [4.35, 0.83, 25.58], [0.0, 3.34, 25.74], [-2.89, 5.01, 26.84], [-0.0, 1.64, 27.96], [1.48, 4.2, 27.96], [-1.55, 4.24, 28.07], [2.9, 1.67, 27.75], [1.17, 2.67, 43.81], [1.17, 1.06, 42.69], [-0.23, 3.47, 42.69], [2.57, 3.47, 42.69], [4.07, 0.99, 42.59], [1.17, 4.34, 41.42], [2.62, 1.83, 41.42], [-0.27, 1.83, 41.42], [1.17, 2.66, 40.23], [4.07, 2.64, 40.17], [5.49, 0.17, 40.18], [2.65, 0.17, 40.17], [4.07, 0.99, 38.91], [1.18, 4.37, 37.63], [2.65, 1.82, 37.63], [-0.29, 1.81, 37.63], [-1.72, 4.33, 37.55], [4.07, 2.66, 36.38], [5.52, 0.16, 36.38], [2.63, 0.15, 36.38], [4.07, 0.99, 35.2], [1.18, 0.96, 35.13], [-0.3, 3.51, 35.13], [2.65, 3.52, 35.13], [-1.72, 4.34, 33.85], [4.16, 2.69, 32.58], [5.58, 0.12, 32.49], [2.65, 0.06, 32.58], [1.25, 2.62, 32.48], [1.26, 0.93, 31.3], [-0.16, 3.44, 31.23], [2.72, 3.46, 31.3], [-1.6, 4.27, 30.04], [1.34, 4.15, 29.89], [2.91, 1.66, 30.42], [-0.03, 1.78, 29.89]], "largest_force_eV_per_A": 0.021}, "run_times": ["structure search with the learned potential PET-MAD and D3 (84 atoms): 200 s on 16 vCPUs (AMD EPYC).", "r²SCAN+rVV10 potentials and edges of a bulk crystal in our DFT code (24 atoms): 6 s on 16 vCPUs (AMD EPYC).", "HSE06 band edges of a bulk crystal in our DFT code (24 atoms): 9 s on 60 vCPUs (AMD EPYC).", "r²SCAN+rVV10 relaxation of a slab in our DFT code, 3 runs (36 to 84 atoms): 59 to 182 s each on 16 vCPUs (AMD EPYC, Intel Xeon).", "r²SCAN+rVV10 single point of a slab in our DFT code, 3 runs (36 to 84 atoms): 28 to 118 s each on 16 vCPUs (AMD EPYC)."]}